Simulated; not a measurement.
{"series": "The cleavage of zinc-blende InP", "what_changes": "the plane", "about": "These values are gathered from the members' own records, and the series may have further members that aren't given here. A pair of members is compared in the methods that have both. The methods disagree on it if two put it in opposite orders, each by more than any stated margin, and it's otherwise too close to tell if one is within that margin. Signs are counted likewise. A percentage is null where the mean size is within the margin. Agreement between methods doesn't show that they're right.", "quantities": [{"quantity": "the lowest relaxed work of separation, in J/m²", "methods_and_checks": ["The work of separation is the energy to part the crystal at a cut, per unit area, and so is the sum of the two new faces' energies. The rigid one moves the two sides apart with no atom relaxed, and the traction is its slope with the opening. r²SCAN relaxed a member in VASP 6.6.1 (a patched build), and any other functional is a single point on its structures, strained to its own lattice but for HSE06 and r²SCAN+rVV10. On the cases calculated so far, the main method missed its check against published measurements, most of them taken from abstracts or at second hand: Griffith's toughness was off by 31% (0.18 MPa√m) at the median of 37 measured planes of brittle crystals, and too low in 25, and the order was right in 92% of the pairs whose measurements differ by over 30%. The plane of lowest toughness was one that is seen to cleave most readily in 36 of 47 crystals."], "members": [{"member": "(1 1 1)", "note": "The narrow slab relaxed without the dipole correction, though its faces' levels differ by 1.4 eV. With it its ions would move a little, and those levels with them. The cut's two faces differ, and charge or a field can pass between them through so thin a slab. The work may then depend on its thickness. The rigid cut has no gap, as is usual for a polar cut, whose work may be much lower with a stepped cut in a larger cell than was searched.", "r2SCAN": 1.788, "PBEsol": 1.668, "r2SCAN+rVV10": 2.02, "HSE06": 1.751}, {"member": "(1 0 0)", "note": "From either of two starts, a single point for PBEsol's value kept under half the moments of the state that it repeats, so it may be another magnetic state's. Even in the plane's own cell, the clean faces are a reconstruction that the search found, and which may need heat to form. Relaxed as they were cut, their work without spin is 0.65 J/m², or 21%, higher. The cut's two faces differ, and charge or a field can pass between them through so thin a slab. The work may then depend on its thickness. The rigid cut has no gap, as is usual for a polar cut, whose work may be much lower with a stepped cut in a larger cell than was searched.", "r2SCAN": 1.924, "PBEsol": 1.819, "r2SCAN+rVV10": 2.16, "HSE06": 1.859}, {"member": "(1 1 0)", "r2SCAN": 1.44, "PBEsol": 1.386, "r2SCAN+rVV10": 1.686, "HSE06": 1.363}, {"member": "(2 1 0)", "note": "The cut's two faces differ, and charge or a field can pass between them through so thin a slab. The work may then depend on its thickness. The rigid cut has no gap, as is usual for a polar cut, whose work may be much lower with a stepped cut in a larger cell than was searched. HSE06 gave no result in the wider cell. One of its runs didn't converge, or ran out of time, from either of two starts.", "r2SCAN": 1.868, "PBEsol": 1.784, "r2SCAN+rVV10": 2.12}, {"member": "(2 1 1)", "note": "From either of two starts, a single point for PBEsol's value kept under half the moments of the state that it repeats, so it may be another magnetic state's. Even in the plane's own cell, the clean faces are a reconstruction that the search found, and which may need heat to form. Relaxed as they were cut, their work without spin is 0.27 J/m², or 15%, higher. The cut's two faces differ, and charge or a field can pass between them through so thin a slab. The work may then depend on its thickness. The rigid cut has no gap, as is usual for a polar cut, whose work may be much lower with a stepped cut in a larger cell than was searched.", "r2SCAN": 1.837, "PBEsol": 1.736, "r2SCAN+rVV10": 2.09, "HSE06": 1.757}, {"member": "(3 1 0)", "r2SCAN": 1.771, "PBEsol": 1.647, "r2SCAN+rVV10": 2.02, "HSE06": 1.699}], "agreement": {"margin": 0.03, "all methods": {"on_each_member's_sign": {"agree": 6, "disagree": 0}, "on_each_pair's_order": {"agree": 12, "disagree": 0, "too_close_to_tell": 3}}, "PBEsol against r2SCAN": {"on_each_member's_sign": {"agree": 6, "disagree": 0}, "on_each_pair's_order": {"agree": 14, "disagree": 0, "too_close_to_tell": 1}, "mean_difference": -0.098, "mean_absolute_difference_as_percent_of_the_mean_size": 5.5, "mean_absolute_difference_in_changes_between_members_as_percent_of_their_mean_size": 16.7}, "r2SCAN+rVV10 against r2SCAN": {"on_each_member's_sign": {"agree": 6, "disagree": 0}, "on_each_pair's_order": {"agree": 13, "disagree": 0, "too_close_to_tell": 2}, "mean_difference": 0.245, "mean_absolute_difference_as_percent_of_the_mean_size": 13.8, "mean_absolute_difference_in_changes_between_members_as_percent_of_their_mean_size": 5.7}, "HSE06 against r2SCAN": {"on_each_member's_sign": {"agree": 5, "disagree": 0}, "on_each_pair's_order": {"agree": 8, "disagree": 0, "too_close_to_tell": 2}, "mean_difference": -0.0662, "mean_absolute_difference_as_percent_of_the_mean_size": 3.8, "mean_absolute_difference_in_changes_between_members_as_percent_of_their_mean_size": 9.5}}}, {"quantity": "the rigid work of separation, in J/m²", "methods_and_checks": ["The work of separation is the energy to part the crystal at a cut, per unit area, and so is the sum of the two new faces' energies. The rigid one moves the two sides apart with no atom relaxed, and the traction is its slope with the opening. r²SCAN relaxed a member in VASP 6.6.1 (a patched build), and any other functional is a single point on its structures, strained to its own lattice but for HSE06 and r²SCAN+rVV10. On the cases calculated so far, the main method missed its check against published measurements, most of them taken from abstracts or at second hand: Griffith's toughness was off by 31% (0.18 MPa√m) at the median of 37 measured planes of brittle crystals, and too low in 25, and the order was right in 92% of the pairs whose measurements differ by over 30%. The plane of lowest toughness was one that is seen to cleave most readily in 36 of 47 crystals."], "members": [{"member": "(1 1 1)", "note": "The narrow slab relaxed without the dipole correction, though its faces' levels differ by 1.4 eV. With it its ions would move a little, and those levels with them. The cut's two faces differ, and charge or a field can pass between them through so thin a slab. The work may then depend on its thickness. The rigid cut has no gap, as is usual for a polar cut, whose work may be much lower with a stepped cut in a larger cell than was searched.", "r2SCAN": 2.62, "PBEsol": 2.58, "r2SCAN+rVV10": 2.85}, {"member": "(1 0 0)", "note": "From either of two starts, a single point for PBEsol's value kept under half the moments of the state that it repeats, so it may be another magnetic state's. Even in the plane's own cell, the clean faces are a reconstruction that the search found, and which may need heat to form. Relaxed as they were cut, their work without spin is 0.65 J/m², or 21%, higher. The cut's two faces differ, and charge or a field can pass between them through so thin a slab. The work may then depend on its thickness. The rigid cut has no gap, as is usual for a polar cut, whose work may be much lower with a stepped cut in a larger cell than was searched.", "r2SCAN": 3.59, "PBEsol": 3.56, "r2SCAN+rVV10": 3.85}, {"member": "(1 1 0)", "r2SCAN": 2.26, "PBEsol": 2.2, "r2SCAN+rVV10": 2.51}, {"member": "(3 1 1)", "note": "From either of two starts, a single point for PBEsol's value kept under half the moments of the state that it repeats, so it may be another magnetic state's. The clean slab relaxed without the dipole correction, though its faces' levels differ by 2.1 eV. With it its ions would move a little, and those levels with them. The cut's two faces differ, and charge or a field can pass between them through so thin a slab. The work may then depend on its thickness. The rigid cut has no gap, as is usual for a polar cut, whose work may be much lower with a stepped cut in a larger cell than was searched. r²SCAN gave no result in the wider cells, so a reconstruction may have been missed. Our computing time ended before its runs did. A form in a wider cell had already reached a work about 17% lower, on the coarser mesh. So the relaxed work isn't this plane's lowest, and no toughness is given.", "r2SCAN": 3.02, "PBEsol": 2.95, "r2SCAN+rVV10": 3.28}, {"member": "(2 1 0)", "note": "The cut's two faces differ, and charge or a field can pass between them through so thin a slab. The work may then depend on its thickness. The rigid cut has no gap, as is usual for a polar cut, whose work may be much lower with a stepped cut in a larger cell than was searched. HSE06 gave no result in the wider cell. One of its runs didn't converge, or ran out of time, from either of two starts.", "r2SCAN": 2.97, "PBEsol": 2.93, "r2SCAN+rVV10": 3.21}, {"member": "(2 1 1)", "note": "From either of two starts, a single point for PBEsol's value kept under half the moments of the state that it repeats, so it may be another magnetic state's. Even in the plane's own cell, the clean faces are a reconstruction that the search found, and which may need heat to form. Relaxed as they were cut, their work without spin is 0.27 J/m², or 15%, higher. The cut's two faces differ, and charge or a field can pass between them through so thin a slab. The work may then depend on its thickness. The rigid cut has no gap, as is usual for a polar cut, whose work may be much lower with a stepped cut in a larger cell than was searched.", "r2SCAN": 3.0, "PBEsol": 2.89, "r2SCAN+rVV10": 3.25}, {"member": "(3 1 0)", "r2SCAN": 3.06, "PBEsol": 3.09, "r2SCAN+rVV10": 3.32}], "agreement": {"margin": 0.03, "all methods": {"on_each_member's_sign": {"agree": 7, "disagree": 0}, "on_each_pair's_order": {"agree": 18, "disagree": 1, "too_close_to_tell": 2}}, "PBEsol against r2SCAN": {"on_each_member's_sign": {"agree": 7, "disagree": 0}, "on_each_pair's_order": {"agree": 18, "disagree": 0, "too_close_to_tell": 3}, "mean_difference": -0.0457, "mean_absolute_difference_as_percent_of_the_mean_size": 1.9, "mean_absolute_difference_in_changes_between_members_as_percent_of_their_mean_size": 10.6}, "r2SCAN+rVV10 against r2SCAN": {"on_each_member's_sign": {"agree": 7, "disagree": 0}, "on_each_pair's_order": {"agree": 19, "disagree": 0, "too_close_to_tell": 2}, "mean_difference": 0.25, "mean_absolute_difference_as_percent_of_the_mean_size": 8.5, "mean_absolute_difference_in_changes_between_members_as_percent_of_their_mean_size": 2.8}}}, {"quantity": "the peak of the rigid traction, in GPa", "methods_and_checks": ["The work of separation is the energy to part the crystal at a cut, per unit area, and so is the sum of the two new faces' energies. The rigid one moves the two sides apart with no atom relaxed, and the traction is its slope with the opening. r²SCAN relaxed a member in VASP 6.6.1 (a patched build), and any other functional is a single point on its structures, strained to its own lattice but for HSE06 and r²SCAN+rVV10. On the cases calculated so far, the main method missed its check against published measurements, most of them taken from abstracts or at second hand: Griffith's toughness was off by 31% (0.18 MPa√m) at the median of 37 measured planes of brittle crystals, and too low in 25, and the order was right in 92% of the pairs whose measurements differ by over 30%. The plane of lowest toughness was one that is seen to cleave most readily in 36 of 47 crystals."], "members": [{"member": "(1 1 1)", "note": "The narrow slab relaxed without the dipole correction, though its faces' levels differ by 1.4 eV. With it its ions would move a little, and those levels with them. The cut's two faces differ, and charge or a field can pass between them through so thin a slab. The work may then depend on its thickness. The rigid cut has no gap, as is usual for a polar cut, whose work may be much lower with a stepped cut in a larger cell than was searched.", "r2SCAN": 15.7, "PBEsol": 15.1, "r2SCAN+rVV10": 16.3}, {"member": "(1 0 0)", "note": "From either of two starts, a single point for PBEsol's value kept under half the moments of the state that it repeats, so it may be another magnetic state's. Even in the plane's own cell, the clean faces are a reconstruction that the search found, and which may need heat to form. Relaxed as they were cut, their work without spin is 0.65 J/m², or 21%, higher. The cut's two faces differ, and charge or a field can pass between them through so thin a slab. The work may then depend on its thickness. The rigid cut has no gap, as is usual for a polar cut, whose work may be much lower with a stepped cut in a larger cell than was searched.", "r2SCAN": 24.1, "PBEsol": 22.8, "r2SCAN+rVV10": 24.6}, {"member": "(1 1 0)", "r2SCAN": 14.4, "PBEsol": 14.3, "r2SCAN+rVV10": 15.1}, {"member": "(3 1 1)", "note": "From either of two starts, a single point for PBEsol's value kept under half the moments of the state that it repeats, so it may be another magnetic state's. The clean slab relaxed without the dipole correction, though its faces' levels differ by 2.1 eV. With it its ions would move a little, and those levels with them. The cut's two faces differ, and charge or a field can pass between them through so thin a slab. The work may then depend on its thickness. The rigid cut has no gap, as is usual for a polar cut, whose work may be much lower with a stepped cut in a larger cell than was searched. r²SCAN gave no result in the wider cells, so a reconstruction may have been missed. Our computing time ended before its runs did. A form in a wider cell had already reached a work about 17% lower, on the coarser mesh. So the relaxed work isn't this plane's lowest, and no toughness is given.", "r2SCAN": 18.8, "PBEsol": 18.2, "r2SCAN+rVV10": 19.4}, {"member": "(2 1 0)", "note": "The cut's two faces differ, and charge or a field can pass between them through so thin a slab. The work may then depend on its thickness. The rigid cut has no gap, as is usual for a polar cut, whose work may be much lower with a stepped cut in a larger cell than was searched. HSE06 gave no result in the wider cell. One of its runs didn't converge, or ran out of time, from either of two starts.", "r2SCAN": 17.4, "PBEsol": 16.9, "r2SCAN+rVV10": 17.9}, {"member": "(2 1 1)", "note": "From either of two starts, a single point for PBEsol's value kept under half the moments of the state that it repeats, so it may be another magnetic state's. Even in the plane's own cell, the clean faces are a reconstruction that the search found, and which may need heat to form. Relaxed as they were cut, their work without spin is 0.27 J/m², or 15%, higher. The cut's two faces differ, and charge or a field can pass between them through so thin a slab. The work may then depend on its thickness. The rigid cut has no gap, as is usual for a polar cut, whose work may be much lower with a stepped cut in a larger cell than was searched.", "r2SCAN": 17.4, "PBEsol": 16.8, "r2SCAN+rVV10": 18.0}, {"member": "(3 1 0)", "r2SCAN": 18.8, "PBEsol": 18.3, "r2SCAN+rVV10": 19.4}], "agreement": {"margin": 0.3, "all methods": {"on_each_member's_sign": {"agree": 7, "disagree": 0}, "on_each_pair's_order": {"agree": 19, "disagree": 0, "too_close_to_tell": 2}}, "PBEsol against r2SCAN": {"on_each_member's_sign": {"agree": 7, "disagree": 0}, "on_each_pair's_order": {"agree": 19, "disagree": 0, "too_close_to_tell": 2}, "mean_difference": -0.6, "mean_absolute_difference_as_percent_of_the_mean_size": 3.3, "mean_absolute_difference_in_changes_between_members_as_percent_of_their_mean_size": 10.6}, "r2SCAN+rVV10 against r2SCAN": {"on_each_member's_sign": {"agree": 7, "disagree": 0}, "on_each_pair's_order": {"agree": 19, "disagree": 0, "too_close_to_tell": 2}, "mean_difference": 0.586, "mean_absolute_difference_as_percent_of_the_mean_size": 3.2, "mean_absolute_difference_in_changes_between_members_as_percent_of_their_mean_size": 2.2}}}, {"quantity": "Griffith's toughness at its least, in MPa√m", "methods_and_checks": ["The work of separation is the energy to part the crystal at a cut, per unit area, and so is the sum of the two new faces' energies. The rigid one moves the two sides apart with no atom relaxed, and the traction is its slope with the opening. r²SCAN relaxed a member in VASP 6.6.1 (a patched build), and any other functional is a single point on its structures, strained to its own lattice but for HSE06 and r²SCAN+rVV10. On the cases calculated so far, the main method missed its check against published measurements, most of them taken from abstracts or at second hand: Griffith's toughness was off by 31% (0.18 MPa√m) at the median of 37 measured planes of brittle crystals, and too low in 25, and the order was right in 92% of the pairs whose measurements differ by over 30%. The plane of lowest toughness was one that is seen to cleave most readily in 36 of 47 crystals."], "members": [{"member": "(1 1 1)", "note": "The narrow slab relaxed without the dipole correction, though its faces' levels differ by 1.4 eV. With it its ions would move a little, and those levels with them. The cut's two faces differ, and charge or a field can pass between them through so thin a slab. The work may then depend on its thickness. The rigid cut has no gap, as is usual for a polar cut, whose work may be much lower with a stepped cut in a larger cell than was searched.", "r2SCAN": 0.419}, {"member": "(1 0 0)", "note": "From either of two starts, a single point for PBEsol's value kept under half the moments of the state that it repeats, so it may be another magnetic state's. Even in the plane's own cell, the clean faces are a reconstruction that the search found, and which may need heat to form. Relaxed as they were cut, their work without spin is 0.65 J/m², or 21%, higher. The cut's two faces differ, and charge or a field can pass between them through so thin a slab. The work may then depend on its thickness. The rigid cut has no gap, as is usual for a polar cut, whose work may be much lower with a stepped cut in a larger cell than was searched.", "r2SCAN": 0.413}, {"member": "(1 1 0)", "r2SCAN": 0.357}, {"member": "(2 1 0)", "note": "The cut's two faces differ, and charge or a field can pass between them through so thin a slab. The work may then depend on its thickness. The rigid cut has no gap, as is usual for a polar cut, whose work may be much lower with a stepped cut in a larger cell than was searched. HSE06 gave no result in the wider cell. One of its runs didn't converge, or ran out of time, from either of two starts.", "r2SCAN": 0.407}, {"member": "(2 1 1)", "note": "From either of two starts, a single point for PBEsol's value kept under half the moments of the state that it repeats, so it may be another magnetic state's. Even in the plane's own cell, the clean faces are a reconstruction that the search found, and which may need heat to form. Relaxed as they were cut, their work without spin is 0.27 J/m², or 15%, higher. The cut's two faces differ, and charge or a field can pass between them through so thin a slab. The work may then depend on its thickness. The rigid cut has no gap, as is usual for a polar cut, whose work may be much lower with a stepped cut in a larger cell than was searched.", "r2SCAN": 0.416}, {"member": "(3 1 0)", "r2SCAN": 0.396}]}]}